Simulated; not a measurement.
{"material": "P6₃/mcm Ti₅Si₃(10-11) on P2₁/m ZrSe₃(001)", "family": "metals on semiconductors and insulators", "design": {"substrate": "ZrSe3", "film": "Ti5Si3", "fit": 1}, "method": "One abrupt interface between two stoichiometric slabs in vacuum, at 0 K, with the film strained to the substrate. Indices are on the axes of each space group's standard setting. Each crystal was relaxed beforehand in r²SCAN+rVV10 in VASP. The learned potential PET-MAD ranked its faces and endings, and with D3 chose the arrangement, and but for magnetic metals and some other magnets set the film's thinning and inner displacements and each slab's far face, which DFT holds as they are. r²SCAN+rVV10 in our DFT code (PAW, 480 eV, dipole correction) relaxed up to 6 Å on each side of the interface, and the same atoms of each slab alone, for up to three pairs of endings. The values are those of the pair with the highest work of separation less the cost of its two cuts, which is the potential's less what the bare slabs gain in DFT. Band edges are those of the unstrained bulk crystals in HSE06, plus any spin–orbit shift from r²SCAN in VASP, lined up by the atoms' potentials in each slab's middle, and followed to the interface along any field there.", "check_against_measurements": {"summary": "The barriers were compared with published measurements on 249 pairs, whatever face was measured and with a pair's two barriers related by its measured gap, and were 0.45 eV off for electrons and 0.53 for holes (root mean square), with the largest misses on wide gaps. Their differences between two substrates under one metal beat predicting none, though for electrons only narrowly without the gaps of over 5 eV, but those between two metals on one substrate didn't: they were 0.44 eV off against 0.38, though 70% of those measured at 0.2 eV or more had the right sign. The works were compared with those of 62 pairs, mostly from liquid drops on ceramics or glass and then raised by 28% (the median by which the solid metals' calculated surface energies exceed their liquids' measured surface tensions), and were 0.76 J/m² too high on average, most of all on nitrides, SiC and diamond, and their differences were worse than predicting none (1.04 against 0.54 J/m²). The dipole is unchecked. Where two metals' barriers were calculated to differ by 0.65 eV or more, the measured difference was typically a third of that, so a ranking of metals is the calculation's, and may not hold in real contacts. The 25 electron barriers that were calculated at 0.6 eV or less, with 1.5 eV or more for holes, were 0.5 eV too low on average. About a fifth of the library was added after this comparison: most of its magnets, ordered alloys and semimetals, every crystal of over 24 atoms, and those with Pr, Nd or a noble gas. Eleven electron barriers with those metals, seven of them Cr's, were then 0.77 eV off, or 0.43 without Cr on BN, which was 2.2 eV too low. Three more were stopped unfinished.", "properties": {"electron barrier": {"bar": "missed, with an error in a change of substrate of 0.63 eV, against a bar of 0.40 and 1.31 for predicting no change", "least_change_taken_as_resolved": "0.65 eV"}, "hole barrier": {"bar": "missed, with an error in a change of substrate of 0.80 eV, against a bar of 0.40 and 1.71 for predicting no change", "least_change_taken_as_resolved": "0.8 eV"}}, "failed": {"a barrier's change between two metals on one substrate": "an error of 0.44 eV, against a bar of 0.40 and 0.38 for predicting no change", "work of separation": "an error in a change of 1.04 J/m², against a bar of 0.45 and 0.54 for predicting no change"}}, "known_limit": "Against measurements of liquid metals on crystals with a gap, this method's works of separation did worse than predicting no change. They are those of ideal, clean faces, and can be many times the measured ones, above all on diamond, SiC and nitrides.", "warnings": ["Nothing tests how far the two crystals would react in time, or whether this interface could be grown. Other faces, endings or oxygen contents can give very different values."], "caution": "Some of these results are doubtful; see the notes after them.", "substrate": {"formula": "ZrSe3", "space_group": "P2_1/m", "lattice_lengths_A": [5.418, 3.761, 9.544], "face": "(001)", "cells_in_the_ending": 1, "outer_planes_before_relaxing": "Se₂, Zr at 1.7 Å, Se at 2.6 Å", "on_the_relaxed_bare_face": "each element's outermost atom lies at a depth of 0.0 Å for Se and 1.6 Å for Zr", "hse06_gap_eV": 0.95, "r2scan_rvv10_gap_without_spin_orbit_coupling_eV": 0.56, "spin_orbit_coupling_included": true, "bare_ionisation_energy_eV": 5.7, "bare_electron_affinity_eV": 4.76}, "film": {"formula": "Ti5Si3", "space_group": "P6_3/mcm", "lattice_lengths_A": [7.44, 7.44, 5.104], "face": "(10-11)", "cells_in_the_ending": 1, "outer_planes_before_relaxing": "Ti₂, TiSi at 0.6 Å, TiSi at 1.0 Å, TiSi at 1.4 Å", "on_the_relaxed_bare_face": "each element's outermost atom lies at a depth of 0.0 Å for Ti and 0.3 Å for Si", "note": "The lattice lengths are the unstrained crystal's, and the bare levels the strained film's.", "bare_work_function_eV": 3.58}, "fit": "2 cells of Ti₅Si₃(10-11) on 6 of ZrSe₃(001), with [1-210] along [010], in 122.3 Å² and 240 atoms; the film is strained by +1.1% and −1.1% in the plane and +0.1% along its normal", "values": {"electron_barrier_eV": -0.02, "hole_barrier_eV": 0.97, "work_of_separation_J_per_m2": 2.62, "shortest_distance_across_A": 2.41, "interface_dipole_eV": -1.16}, "standard_errors": {"electron_barrier_eV": 0.2, "hole_barrier_eV": 0.2, "interface_dipole_eV": 0.2}, "definitions": {"electron_barrier_eV": "The substrate's conduction edge less the Fermi level.", "hole_barrier_eV": "The Fermi level less the substrate's valence edge.", "work_of_separation_J_per_m2": "The energy to part the interface into two relaxed slabs, with the film still strained.", "shortest_distance_across_A": "The shortest distance between an atom of the substrate and one of the film.", "interface_dipole_eV": "How far joining raises the film's levels against the substrate's, from where a common vacuum level puts them.", "standard_errors": "Rough allowances for tied endings, a field in a slab, charge in r²SCAN's bands or a semimetal's gap on the k-mesh. They aren't statistical, and leave out the method's own error."}, "search": ["the learned potential PET-MAD, with D3's dispersion, relaxed 48 placings of 3 pairs of endings, and has a work of separation of 2.99 J/m² for this one", "ZrSe₃ ends, before relaxing and in one cell of its face, in Se₂, Zr at 1.7 Å, Se at 2.6 Å", "Ti₅Si₃ ends, before relaxing and in one cell of its face, in Ti₂, TiSi at 0.6 Å, TiSi at 1.0 Å, TiSi at 1.4 Å"], "other_endings": ["in the same DFT with Ti₅Si₃ ending in Ti, TiSi at 0.6 Å, TiSi at 1.0 Å, TiSi at 1.4 Å (the cut goes through a plane of Ti₂, and leaves it partly filled, with Ti), which ranks 0.29 J/m² behind: electron barrier −0.05 eV, hole barrier 1.00 eV, dipole −1.09 eV and work of separation 2.30 J/m², with a bare work function of 3.62 eV for Ti₅Si₃ and Si–Se nearest across (its joined cell's furthest atom, of Se, moved 1.88 Å; less sure, for charge in r²SCAN's own bands, a negative barrier, a rearranged joined cell and the start of a reaction or of mixing)", "in the same DFT with Ti₅Si₃ ending in TiSi, TiSi at 0.4 Å, TiSi at 0.8 Å, Ti₂ at 1.4 Å, which ranks 0.82 J/m² behind: electron barrier 0.03 eV, hole barrier 0.92 eV, dipole −1.02 eV and work of separation 1.80 J/m², with a bare work function of 3.76 eV for Ti₅Si₃ and Si–Se nearest across (its joined cell's furthest atom, of Se, moved 2.03 Å; less sure, for charge in r²SCAN's own bands, a rearranged joined cell and the start of a reaction or of mixing)"], "bonding": "shortest distance across 2.41 Å (Ti–Se, the film's atom first); contacts within 1.17 times their covalent radii and 0.7 Å of both atoms' shortest: Ti–Se 27.8 per nm² at 2.41–3.04 Å, Ti–Zr 0.8 per nm² at 3.12 Å", "structure": {"cell_A": [[7.522, 0.0, 0.0], [0.0, 16.253, 0.0], [0.0, 0.0, 51.2]], "symbols": "Se Se Zr Se Se Zr Se Se Se Se Zr Se Se Zr Se Se Se Se Zr Se Se Zr Se Se Se Se Zr Se Se Zr Se Se Se Se Zr Se Se Zr Se Se Se Se Zr Se Se Zr Se Se Se Se Zr Se Se Zr Se Se Se Se Zr Se Se Zr Se Se Se Se Zr Se Se Zr Se Se Se Se Zr Se Se Zr Se Se Se Se Zr Se Se Zr Se Se Se Se Zr Se Se Zr Se Se Se Se Zr Se Se Zr Se Se Se Se Zr Se Se Zr Se Se Se Se Zr Se Se Zr Se Se Se Se Zr Se Se Zr Se Se Se Se Zr Se Se Zr Se Se Se Se Zr Se Se Zr Se Se Si Ti Ti Si Ti Si Ti Ti Si Ti Ti Si Ti Si Ti Ti Si Ti Ti Si Ti Si Ti Ti Si Ti Ti Si Ti Si Ti Ti Si Ti Ti Si Ti Si Ti Ti Si Ti Ti Si Ti Si Ti Ti Si Ti Ti Si Ti Si Ti Ti Si Ti Ti Si Ti Si Ti Ti Si Ti Ti Si Ti Si Ti Ti Si Ti Ti Si Ti Si Ti Ti Si Ti Ti Si Ti Si Ti Ti Si Ti Ti Si Ti Si Ti Ti", "substrate_atoms": 144, "positions_from_the_learned_potential_A": [[0.94, 5.23, 6.7], [0.93, 2.16, 6.72], [2.82, 0.98, 8.35], [2.82, 3.69, 9.33], [0.94, 0.98, 10.33], [0.94, 3.69, 11.31], [2.82, 2.49, 12.92], [2.82, 4.84, 12.98], [0.94, 1.06, 16.15], [0.94, 3.41, 16.21], [2.82, 2.21, 17.82], [2.82, 4.92, 18.79], [0.94, 2.21, 19.81], [0.94, 4.92, 20.78], [2.82, 3.72, 22.38], [2.82, 0.66, 22.44], [0.94, 2.29, 25.62], [0.94, 4.64, 25.68], [2.82, 3.45, 27.28], [2.97, 0.74, 28.28], [0.91, 3.53, 29.3], [1.1, 0.99, 30.02], [2.88, 4.85, 31.64], [2.77, 1.66, 32.17], [0.94, 10.65, 6.7], [0.93, 7.57, 6.72], [2.82, 6.4, 8.35], [2.82, 9.11, 9.33], [0.94, 6.4, 10.33], [0.94, 9.11, 11.31], [2.82, 7.91, 12.92], [2.82, 10.26, 12.98], [0.94, 6.47, 16.15], [0.94, 8.83, 16.21], [2.82, 7.63, 17.82], [2.82, 10.34, 18.79], [0.94, 7.63, 19.81], [0.94, 10.34, 20.78], [2.82, 9.14, 22.38], [2.82, 6.08, 22.44], [0.94, 7.71, 25.62], [0.94, 10.06, 25.68], [2.82, 8.86, 27.28], [2.76, 6.16, 28.25], [0.91, 8.85, 29.38], [0.91, 6.18, 30.24], [2.48, 10.17, 32.07], [4.25, 7.85, 31.91], [0.94, 16.07, 6.7], [0.93, 12.99, 6.72], [2.82, 11.81, 8.35], [2.82, 14.52, 9.33], [0.94, 11.81, 10.33], [0.94, 14.52, 11.31], [2.82, 13.33, 12.92], [2.82, 15.68, 12.98], [0.94, 11.89, 16.15], [0.94, 14.25, 16.21], [2.82, 13.05, 17.82], [2.82, 15.76, 18.79], [0.94, 13.04, 19.81], [0.94, 15.76, 20.78], [2.82, 14.56, 22.38], [2.82, 11.5, 22.44], [0.94, 13.13, 25.62], [0.94, 15.48, 25.68], [2.82, 14.28, 27.28], [2.83, 11.59, 28.26], [0.96, 14.25, 29.18], [0.96, 11.6, 30.17], [4.77, 15.22, 32.77], [2.61, 13.08, 31.96], [4.7, 5.23, 6.7], [4.69, 2.16, 6.72], [6.58, 0.98, 8.35], [6.58, 3.69, 9.33], [4.7, 0.98, 10.33], [4.7, 3.69, 11.31], [6.58, 2.49, 12.92], [6.58, 4.84, 12.98], [4.7, 1.06, 16.15], [4.7, 3.41, 16.21], [6.58, 2.21, 17.82], [6.58, 4.92, 18.79], [4.7, 2.21, 19.81], [4.7, 4.92, 20.78], [6.58, 3.72, 22.38], [6.58, 0.66, 22.44], [4.7, 2.29, 25.62], [4.7, 4.64, 25.68], [6.58, 3.45, 27.28], [6.54, 0.75, 28.38], [4.7, 3.4, 29.26], [4.66, 0.66, 30.44], [6.46, 5.15, 31.81], [6.25, 2.03, 32.18], [4.7, 10.65, 6.7], [4.69, 7.57, 6.72], [6.58, 6.4, 8.35], [6.58, 9.11, 9.33], [4.7, 6.4, 10.33], [4.7, 9.11, 11.31], [6.58, 7.91, 12.92], [6.58, 10.26, 12.98], [4.7, 6.47, 16.15], [4.7, 8.83, 16.21], [6.58, 7.63, 17.82], [6.58, 10.34, 18.79], [4.7, 7.63, 19.81], [4.7, 10.34, 20.78], [6.58, 9.14, 22.38], [6.58, 6.08, 22.44], [4.7, 7.71, 25.62], [4.7, 10.06, 25.68], [6.58, 8.86, 27.28], [6.64, 6.16, 28.22], [4.73, 8.93, 29.23], [4.73, 6.12, 30.04], [6.9, 9.68, 32.83], [1.1, 7.05, 32.87], [4.7, 16.07, 6.7], [4.69, 12.99, 6.72], [6.58, 11.81, 8.35], [6.58, 14.52, 9.33], [4.7, 11.81, 10.33], [4.7, 14.52, 11.31], [6.58, 13.33, 12.92], [6.58, 15.68, 12.98], [4.7, 11.89, 16.15], [4.7, 14.25, 16.21], [6.58, 13.05, 17.82], [6.58, 15.76, 18.79], [4.7, 13.04, 19.81], [4.7, 15.76, 20.78], [6.58, 14.56, 22.38], [6.58, 11.5, 22.44], [4.7, 13.13, 25.62], [4.7, 15.48, 25.68], [6.58, 14.28, 27.28], [6.46, 11.57, 28.38], [4.67, 14.29, 29.36], [4.46, 11.59, 30.34], [0.37, 15.62, 31.78], [6.55, 12.76, 31.71], [1.22, 13.75, 44.34], [7.24, 11.53, 44.5], [5.24, 1.17, 43.97], [2.68, 0.99, 44.16], [3.49, 14.76, 43.99], [4.84, 12.62, 43.75], [2.48, 11.88, 43.06], [0.58, 16.07, 43.14], [5.65, 15.37, 42.59], [7.07, 13.16, 42.56], [5.27, 10.68, 42.23], [0.4, 10.74, 42.13], [3.37, 0.1, 41.83], [1.9, 14.2, 41.87], [4.3, 13.51, 41.21], [6.21, 1.38, 41.18], [1.1, 0.65, 40.61], [7.16, 14.74, 40.55], [1.47, 12.32, 40.17], [6.32, 12.29, 40.21], [7.13, 9.83, 39.83], [4.86, 15.81, 39.79], [4.29, 11.09, 39.2], [2.44, 15.09, 39.21], [1.87, 10.35, 38.63], [7.13, 0.07, 38.54], [5.27, 13.88, 38.19], [0.42, 13.87, 38.24], [7.11, 11.43, 37.88], [1.88, 1.17, 37.76], [2.46, 12.69, 37.26], [4.3, 0.45, 37.18], [4.84, 11.97, 36.55], [3.36, 9.88, 36.58], [1.48, 15.43, 36.29], [6.34, 15.51, 36.16], [7.13, 13.05, 35.92], [1.13, 10.93, 35.81], [6.21, 10.1, 35.23], [4.3, 14.26, 35.23], [1.85, 13.5, 34.79], [3.32, 11.44, 34.21], [5.3, 0.84, 34.28], [0.36, 0.62, 34.46], [7.04, 14.54, 33.76], [5.61, 12.32, 34.08], [2.33, 15.57, 33.19], [0.69, 11.75, 33.31], [4.98, 5.62, 44.34], [3.48, 3.41, 44.5], [1.48, 9.3, 43.97], [6.44, 9.12, 44.16], [7.25, 6.64, 43.99], [1.08, 4.5, 43.75], [6.24, 3.75, 43.06], [4.34, 7.94, 43.14], [1.89, 7.24, 42.59], [3.31, 5.04, 42.56], [1.51, 2.55, 42.23], [4.16, 2.61, 42.13], [7.13, 8.23, 41.83], [5.66, 6.07, 41.87], [0.54, 5.38, 41.21], [2.45, 9.51, 41.18], [4.86, 8.78, 40.61], [3.4, 6.61, 40.55], [5.23, 4.2, 40.17], [2.56, 4.16, 40.21], [3.36, 1.7, 39.83], [1.1, 7.68, 39.79], [0.53, 2.96, 39.2], [6.2, 6.97, 39.21], [5.64, 2.22, 38.63], [3.36, 8.19, 38.55], [1.52, 5.74, 38.18], [4.19, 5.74, 38.24], [3.37, 3.3, 37.87], [5.64, 9.27, 37.78], [6.23, 4.53, 37.25], [0.54, 8.57, 37.18], [1.11, 3.79, 36.54], [7.1, 1.72, 36.56], [5.25, 7.29, 36.26], [2.59, 7.4, 36.16], [3.37, 4.94, 35.93], [4.86, 2.8, 35.76], [2.48, 1.91, 35.11], [0.56, 6.09, 35.26], [5.61, 5.29, 34.78], [7.11, 3.26, 34.29], [1.53, 9.01, 34.26], [4.12, 8.79, 34.49], [3.37, 6.43, 33.76], [1.86, 4.19, 34.11], [6.18, 7.35, 33.3], [4.36, 3.58, 33.21]], "relaxed_positions_A": [[0.94, 5.23, 6.7], [0.93, 2.16, 6.72], [2.82, 0.98, 8.35], [2.82, 3.69, 9.33], [0.94, 0.98, 10.33], [0.94, 3.69, 11.31], [2.82, 2.49, 12.92], [2.82, 4.84, 12.98], [0.94, 1.06, 16.15], [0.94, 3.41, 16.21], [2.82, 2.21, 17.82], [2.82, 4.92, 18.79], [0.94, 2.21, 19.81], [0.94, 4.92, 20.78], [2.82, 3.72, 22.38], [2.82, 0.66, 22.44], [0.94, 2.29, 25.62], [0.94, 4.64, 25.68], [2.82, 3.45, 27.28], [3.01, 0.74, 28.31], [0.92, 3.51, 29.3], [1.12, 0.94, 30.07], [2.85, 4.84, 31.6], [2.8, 1.61, 32.24], [0.94, 10.65, 6.7], [0.93, 7.57, 6.72], [2.82, 6.4, 8.35], [2.82, 9.11, 9.33], [0.94, 6.4, 10.33], [0.94, 9.11, 11.31], [2.82, 7.91, 12.92], [2.82, 10.26, 12.98], [0.94, 6.47, 16.15], [0.94, 8.83, 16.21], [2.82, 7.63, 17.82], [2.82, 10.34, 18.79], [0.94, 7.63, 19.81], [0.94, 10.34, 20.78], [2.82, 9.14, 22.38], [2.82, 6.08, 22.44], [0.94, 7.71, 25.62], [0.94, 10.06, 25.68], [2.82, 8.86, 27.28], [2.77, 6.17, 28.2], [0.91, 8.84, 29.38], [0.95, 6.18, 30.24], [2.48, 10.17, 32.06], [4.21, 7.82, 31.91], [0.94, 16.07, 6.7], [0.93, 12.99, 6.72], [2.82, 11.81, 8.35], [2.82, 14.52, 9.33], [0.94, 11.81, 10.33], [0.94, 14.52, 11.31], [2.82, 13.33, 12.92], [2.82, 15.68, 12.98], [0.94, 11.89, 16.15], [0.94, 14.25, 16.21], [2.82, 13.05, 17.82], [2.82, 15.76, 18.79], [0.94, 13.04, 19.81], [0.94, 15.76, 20.78], [2.82, 14.56, 22.38], [2.82, 11.5, 22.44], [0.94, 13.13, 25.62], [0.94, 15.48, 25.68], [2.82, 14.28, 27.28], [2.8, 11.6, 28.22], [0.98, 14.26, 29.17], [0.97, 11.6, 30.19], [4.69, 15.17, 32.82], [2.59, 13.06, 31.92], [4.7, 5.23, 6.7], [4.69, 2.16, 6.72], [6.58, 0.98, 8.35], [6.58, 3.69, 9.33], [4.7, 0.98, 10.33], [4.7, 3.69, 11.31], [6.58, 2.49, 12.92], [6.58, 4.84, 12.98], [4.7, 1.06, 16.15], [4.7, 3.41, 16.21], [6.58, 2.21, 17.82], [6.58, 4.92, 18.79], [4.7, 2.21, 19.81], [4.7, 4.92, 20.78], [6.58, 3.72, 22.38], [6.58, 0.66, 22.44], [4.7, 2.29, 25.62], [4.7, 4.64, 25.68], [6.58, 3.45, 27.28], [6.57, 0.74, 28.37], [4.71, 3.39, 29.26], [4.78, 0.63, 30.5], [6.5, 5.18, 31.72], [6.25, 2.12, 32.22], [4.7, 10.65, 6.7], [4.69, 7.57, 6.72], [6.58, 6.4, 8.35], [6.58, 9.11, 9.33], [4.7, 6.4, 10.33], [4.7, 9.11, 11.31], [6.58, 7.91, 12.92], [6.58, 10.26, 12.98], [4.7, 6.47, 16.15], [4.7, 8.83, 16.21], [6.58, 7.63, 17.82], [6.58, 10.34, 18.79], [4.7, 7.63, 19.81], [4.7, 10.34, 20.78], [6.58, 9.14, 22.38], [6.58, 6.08, 22.44], [4.7, 7.71, 25.62], [4.7, 10.06, 25.68], [6.58, 8.86, 27.28], [6.65, 6.16, 28.19], [4.72, 8.91, 29.23], [4.74, 6.11, 30.04], [6.94, 9.65, 32.91], [1.08, 7.04, 32.91], [4.7, 16.07, 6.7], [4.69, 12.99, 6.72], [6.58, 11.81, 8.35], [6.58, 14.52, 9.33], [4.7, 11.81, 10.33], [4.7, 14.52, 11.31], [6.58, 13.33, 12.92], [6.58, 15.68, 12.98], [4.7, 11.89, 16.15], [4.7, 14.25, 16.21], [6.58, 13.05, 17.82], [6.58, 15.76, 18.79], [4.7, 13.04, 19.81], [4.7, 15.76, 20.78], [6.58, 14.56, 22.38], [6.58, 11.5, 22.44], [4.7, 13.13, 25.62], [4.7, 15.48, 25.68], [6.58, 14.28, 27.28], [6.46, 11.56, 28.34], [4.68, 14.29, 29.35], [4.4, 11.56, 30.33], [0.19, 15.58, 31.73], [6.49, 12.68, 31.62], [1.18, 13.77, 44.41], [7.21, 11.55, 44.57], [5.2, 1.19, 44.04], [2.65, 1.01, 44.24], [3.45, 14.78, 44.07], [4.81, 12.64, 43.82], [2.45, 11.9, 43.13], [0.55, 16.09, 43.21], [5.61, 15.39, 42.66], [7.03, 13.18, 42.63], [5.23, 10.7, 42.31], [0.37, 10.76, 42.2], [3.33, 0.12, 41.91], [1.87, 14.22, 41.95], [4.27, 13.53, 41.28], [6.17, 1.4, 41.25], [1.06, 0.67, 40.68], [7.13, 14.76, 40.63], [1.44, 12.34, 40.25], [6.28, 12.3, 40.28], [7.09, 9.85, 39.9], [4.83, 15.82, 39.86], [4.26, 11.11, 39.28], [2.4, 15.11, 39.29], [1.85, 10.36, 38.7], [7.09, 0.08, 38.6], [5.25, 13.91, 38.24], [0.39, 13.88, 38.31], [7.09, 11.44, 37.94], [1.85, 1.17, 37.83], [2.42, 12.7, 37.31], [4.27, 0.46, 37.25], [4.82, 11.99, 36.59], [3.33, 9.89, 36.64], [1.43, 15.43, 36.36], [6.3, 15.54, 36.19], [7.09, 13.07, 35.98], [1.11, 10.96, 35.83], [6.19, 10.1, 35.29], [4.26, 14.28, 35.26], [1.81, 13.51, 34.8], [3.29, 11.43, 34.21], [5.24, 0.84, 34.26], [0.33, 0.63, 34.5], [6.99, 14.57, 33.8], [5.58, 12.31, 34.14], [2.22, 15.52, 33.16], [0.66, 11.78, 33.28], [4.94, 5.64, 44.41], [3.45, 3.42, 44.57], [1.44, 9.32, 44.04], [6.41, 9.14, 44.24], [7.22, 6.66, 44.07], [1.05, 4.52, 43.82], [6.21, 3.77, 43.13], [4.31, 7.96, 43.21], [1.85, 7.26, 42.66], [3.27, 5.06, 42.63], [1.47, 2.57, 42.31], [4.13, 2.63, 42.2], [7.1, 8.25, 41.91], [5.63, 6.09, 41.95], [0.5, 5.4, 41.28], [2.41, 9.53, 41.25], [4.82, 8.8, 40.68], [3.37, 6.63, 40.63], [5.2, 4.21, 40.25], [2.52, 4.18, 40.28], [3.33, 1.72, 39.9], [1.06, 7.7, 39.86], [0.5, 2.98, 39.28], [6.17, 6.99, 39.29], [5.62, 2.23, 38.71], [3.33, 8.19, 38.6], [1.49, 5.78, 38.24], [4.16, 5.75, 38.32], [3.34, 3.31, 37.93], [5.61, 9.29, 37.85], [6.19, 4.54, 37.3], [0.52, 8.57, 37.25], [1.08, 3.82, 36.61], [7.08, 1.73, 36.63], [5.21, 7.28, 36.36], [2.56, 7.42, 36.19], [3.35, 4.94, 35.99], [4.83, 2.8, 35.79], [2.42, 1.93, 35.23], [0.53, 6.11, 35.29], [5.6, 5.32, 34.8], [7.07, 3.24, 34.37], [1.55, 9.01, 34.28], [4.13, 8.76, 34.56], [3.34, 6.42, 33.81], [1.82, 4.18, 34.16], [6.15, 7.34, 33.32], [4.34, 3.68, 33.25]], "largest_force_eV_per_A": 0.061}, "notes_on_the_results": {"warnings": ["The Fermi level has reached r²SCAN's own conduction band, whose carriers hold it back, so the barriers are less sure. The edges are read just behind the relaxed atoms.", "A negative barrier's size isn't reliable, since the edges were corrected after the charge had settled, and the k-mesh misses the band's extremum. It means that there is little or no barrier, and that the other is about the gap.", "The joined cell has rearranged, moving an atom of Se in ZrSe₃ by 2.3 Å, and another search could end elsewhere.", "The crystals have begun to react or mix, and the values include that. These atoms have lost at least half of their shortest bonds to their own crystal, and are bonded to the other: 6 Se of ZrSe₃ (from Se to Ti)."]}, "run_times": ["structure search with the learned potential PET-MAD and D3 (240 atoms): 1,091 s on 16 vCPUs (AMD EPYC).", "r²SCAN+rVV10 potentials and edges of a bulk crystal in our DFT code (8 atoms): 10 s on 16 vCPUs (AMD EPYC).", "HSE06 band edges of a bulk crystal in our DFT code (8 atoms): 9 s on 16 vCPUs (AMD EPYC).", "r²SCAN+rVV10 relaxation of a slab in our DFT code, 7 runs (96 to 240 atoms): 125 to 2,642 s each on 16 vCPUs (AMD EPYC, Intel Xeon).", "r²SCAN+rVV10 single point of a slab in our DFT code, 3 runs (240 atoms): 409 to 806 s each on 60 vCPUs (AMD EPYC, Intel Xeon).", "r²SCAN+rVV10 single point of a slab in our DFT code, 4 runs (96 to 144 atoms): 61 to 313 s each on 16 vCPUs (AMD EPYC, Intel Xeon)."]}